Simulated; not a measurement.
{"material": "I4/mmm Bi₂O₂Te(101) on F-43m AlP(110)", "family": "junctions of semiconductors and insulators", "design": {"substrate": "AlP", "film": "Bi2O2Te", "fit": 1}, "method": "One abrupt interface between two stoichiometric slabs in vacuum, at 0 K, with the film strained to the substrate. Indices are on the axes of each space group's standard setting. Each crystal was relaxed beforehand in r²SCAN+rVV10 in VASP. The learned potential PET-MAD ranked its faces and endings, and with D3 chose the arrangement, and but for magnetic metals and some other magnets set the film's thinning and inner displacements and each slab's far face, which DFT holds as they are. r²SCAN+rVV10 in our DFT code (PAW, 480 eV, dipole correction) relaxed up to 6 Å on each side of the interface, and the same atoms of each slab alone, for up to three pairs of endings. The values are those of the pair with the highest work of separation less the cost of its two cuts, which is the potential's less what the bare slabs gain in DFT. Band edges are those of the unstrained bulk crystals in HSE06, plus any spin–orbit shift, lined up by the atoms' potentials in each slab's middle, and followed to the interface along any field there. The spin–orbit shifts of Bi₂O₂Te are HSE06's own, on that build. They're how far the whole zone's edges move, against the mean potential, when the coupling is turned on.", "check_against_measurements": {"summary": "The valence offsets were compared with published measurements on 103 pairs, whatever face was measured, and the conduction offsets on 40, many of them derived from measured gaps. They were 0.91 and 0.93 eV off (root mean square). Half of the valence offsets were within 0.38 eV, but 19 missed by over 1 eV, and the worst by 3.9 eV. Sorted afterwards, those with a face that is said to be made neutral by a partly filled plane, or with a warning of a field, did no better than predicting no change, and those with a gap of over 6 eV were about 1.2 eV off. The work and the dipole are unchecked. About a fifth of the library was added after this comparison: most of its magnets, ordered alloys and semimetals, every crystal of over 24 atoms, and those with Pr, Nd or a noble gas.", "properties": {"valence offset": {"bar": "missed, with a mean error in a change of 0.92 eV, against a bar of 0.35 and 1.76 for predicting no change", "least_change_taken_as_resolved": "0.95 eV"}, "conduction offset": {"bar": "missed, with a mean error in a change of 0.70 eV, against a bar of 0.35 and 1.42 for predicting no change", "least_change_taken_as_resolved": "0.95 eV"}}}, "known_limit": "Our DFT code often warns that a k-mesh, which is shifted off Γ, lacks the crystal's symmetry. For 107 bulk crystals with that warning, the HSE06 gaps were within 0.1 eV of VASP's. Its effect on the slabs is untested.", "warnings": ["Nothing tests how far the two crystals would react in time, or whether this interface could be grown. Other faces, endings or oxygen contents can give very different values."], "caution": "Some of these results are doubtful; see the notes after them.", "substrate": {"formula": "AlP", "space_group": "F-43m", "lattice_lengths_A": [5.464, 5.464, 5.464], "face": "(110)", "cells_in_the_ending": 1, "outer_planes_before_relaxing": "AlP, AlP at 1.9 Å", "on_the_relaxed_bare_face": "each element's outermost atom lies at a depth of 0.0 Å for P and 0.6 Å for Al", "hse06_gap_eV": 2.27, "r2scan_rvv10_gap_without_spin_orbit_coupling_eV": 1.86, "spin_orbit_coupling_included": false, "bare_ionisation_energy_eV": 6.29, "bare_electron_affinity_eV": 4.03}, "film": {"formula": "Bi2O2Te", "space_group": "I4/mmm", "lattice_lengths_A": [3.98, 3.98, 12.696], "face": "(101)", "cells_in_the_ending": 1, "outer_planes_before_relaxing": "Bi, O at 0.4 Å, Te at 1.3 Å, O at 2.3 Å", "on_the_relaxed_bare_face": "each element's outermost atom lies at a depth of 0.0 Å for Bi, 0.3 Å for O and 0.9 Å for Te", "note": "The lattice lengths are the unstrained crystal's, and the bare levels the strained film's.", "hse06_gap_eV": 0.1, "r2scan_rvv10_gap_without_spin_orbit_coupling_eV": 0.18, "spin_orbit_coupling_included": true, "bare_ionisation_energy_eV": 4.2, "bare_electron_affinity_eV": 4.1}, "fit": "4 cells of Bi₂O₂Te(101) on 5 of AlP(110), with [11-1] along [1-1-2], in 105.5 Å² and 220 atoms; the film is strained by +3.4% and −3.6% in the plane and +0.1% along its normal", "values": {"valence_offset_eV": 0.69, "conduction_offset_eV": -1.48, "work_of_separation_J_per_m2": 0.76, "shortest_distance_across_A": 1.78, "interface_dipole_eV": -1.4, "alignment": "straddling (type I), with the lower conduction edge in Bi₂O₂Te and the higher valence edge in Bi₂O₂Te"}, "standard_errors": {}, "definitions": {"valence_offset_eV": "The film's valence edge less the substrate's.", "conduction_offset_eV": "The film's conduction edge less the substrate's.", "work_of_separation_J_per_m2": "The energy to part the interface into two relaxed slabs, with the film still strained.", "shortest_distance_across_A": "The shortest distance between an atom of the substrate and one of the film.", "interface_dipole_eV": "How far joining raises the film's levels against the substrate's, from where a common vacuum level puts them."}, "search": ["the learned potential PET-MAD, with D3's dispersion, relaxed 32 placings, and has a work of separation of 0.75 J/m² for this one", "AlP ends, before relaxing and in one cell of its face, in AlP, AlP at 1.9 Å", "Bi₂O₂Te ends, before relaxing and in one cell of its face, in Bi, O at 0.4 Å, Te at 1.3 Å, O at 2.3 Å"], "other_endings": [], "bonding": "shortest distance across 1.78 Å (O–Al, the film's atom first); contacts within 1.17 times their covalent radii and 0.7 Å of both atoms' shortest: O–Al 1.9 per nm² at 1.78–1.79 Å, Bi–P 2.8 per nm² at 2.59–2.79 Å, Te–Al 1.9 per nm² at 2.66–2.72 Å", "structure": {"cell_A": [[3.863, 5.464, 0.0], [-11.59, 10.927, 0.0], [0.0, 0.0, 53.76]], "symbols": "Al P Al P Al P Al P Al P Al P Al P Al P Al P Al P Al P Al P Al P Al P Al P Al P Al P Al P Al P Al P Al P Al P Al P Al P Al P Al P Al P Al P Al P Al P Al P Al P Al P Al P Al P Al P Al P Al P Al P Al P Al P Al P Al P Al P Al P Al P Al P Al P Al P Al P Bi O Te O Bi Bi O Te O Bi Bi O Te O Bi Bi O Te O Bi Bi O Te O Bi Bi O Te O Bi Bi O Te O Bi Bi O Te O Bi Bi O Te O Bi Bi O Te O Bi Bi O Te O Bi Bi O Te O Bi Bi O Te O Bi Bi O Te O Bi Bi O Te O Bi Bi O Te O Bi Bi O Te O Bi Bi O Te O Bi Bi O Te O Bi Bi O Te O Bi Bi O Te O Bi Bi O Te O Bi Bi O Te O Bi Bi O Te O Bi", "substrate_atoms": 100, "positions_from_the_learned_potential_A": [[-5.8, 13.25, 7.11], [-7.73, 12.15, 6.51], [-7.73, 10.93, 8.53], [-9.66, 9.56, 8.62], [-5.79, 13.64, 10.56], [-7.73, 12.27, 10.52], [-7.73, 10.93, 12.47], [-9.66, 9.56, 12.47], [-5.8, 13.66, 14.4], [-7.73, 12.29, 14.4], [-7.73, 10.93, 16.33], [-9.66, 9.56, 16.33], [-5.8, 13.66, 18.26], [-7.73, 12.29, 18.26], [-7.71, 10.98, 20.23], [-9.62, 9.58, 20.19], [-5.73, 13.79, 22.2], [-7.69, 12.42, 22.13], [-7.71, 11.19, 24.16], [-9.53, 9.6, 24.17], [-1.94, 7.79, 7.11], [-3.87, 6.69, 6.51], [-3.86, 5.47, 8.53], [-1.93, 9.56, 8.62], [-1.93, 8.18, 10.56], [-3.86, 6.81, 10.52], [-3.86, 5.46, 12.47], [-1.93, 9.56, 12.47], [-1.93, 8.2, 14.4], [-3.86, 6.83, 14.4], [-3.86, 5.46, 16.33], [-1.93, 9.56, 16.33], [-1.93, 8.2, 18.26], [-3.86, 6.83, 18.26], [-3.88, 5.44, 20.16], [-1.95, 9.56, 20.18], [-1.92, 8.09, 22.0], [-3.9, 6.84, 22.05], [-3.88, 5.39, 23.87], [-1.92, 9.51, 23.83], [-5.8, 7.79, 7.11], [-3.87, 12.15, 6.51], [-3.86, 10.93, 8.53], [-5.8, 9.56, 8.62], [-5.79, 8.18, 10.56], [-3.86, 12.27, 10.52], [-3.86, 10.93, 12.47], [-5.8, 9.56, 12.47], [-5.8, 8.2, 14.4], [-3.86, 12.29, 14.4], [-3.86, 10.93, 16.33], [-5.8, 9.56, 16.33], [-5.8, 8.2, 18.26], [-3.86, 12.29, 18.26], [-3.86, 10.98, 20.27], [-5.79, 9.6, 20.19], [-5.81, 8.23, 22.1], [-3.83, 12.34, 22.27], [-3.76, 10.93, 24.24], [-5.82, 9.83, 23.85], [-9.66, 13.25, 7.11], [-0.0, 1.22, 6.51], [-0.0, 0.0, 8.53], [1.93, 4.1, 8.62], [-9.66, 13.64, 10.56], [0.0, 1.34, 10.52], [0.0, 0.0, 12.47], [1.93, 4.1, 12.47], [-9.66, 13.66, 14.4], [0.0, 1.37, 14.4], [0.0, 0.0, 16.33], [1.93, 4.1, 16.33], [-9.66, 13.66, 18.26], [0.0, 1.37, 18.26], [-7.71, 16.36, 20.16], [1.92, 4.09, 20.16], [1.9, 2.72, 22.07], [-0.03, 1.32, 22.13], [-7.71, 15.89, 23.63], [1.9, 3.9, 24.09], [-1.94, 2.33, 7.11], [-0.0, 6.69, 6.51], [-0.0, 5.47, 8.53], [-1.93, 4.1, 8.62], [-1.93, 2.72, 10.56], [0.0, 6.81, 10.52], [-0.0, 5.46, 12.47], [-1.93, 4.1, 12.47], [-1.93, 2.73, 14.4], [0.0, 6.83, 14.4], [-0.0, 5.46, 16.33], [-1.93, 4.1, 16.33], [-1.93, 2.73, 18.26], [-0.0, 6.83, 18.26], [-0.01, 5.42, 20.17], [-1.95, 4.08, 20.17], [-1.99, 2.64, 22.03], [-0.02, 6.72, 22.15], [-0.03, 5.21, 24.0], [-2.0, 4.0, 23.9], [-1.12, 5.15, 47.25], [0.36, 3.48, 46.99], [1.36, 6.63, 46.39], [-1.44, 4.48, 45.21], [0.14, 2.72, 45.0], [-0.81, 6.12, 43.66], [0.67, 4.37, 43.37], [-2.14, 2.2, 42.44], [-1.08, 5.52, 41.49], [0.48, 3.77, 41.14], [3.34, 5.8, 39.93], [1.02, 5.43, 39.59], [-1.79, 3.3, 38.64], [3.13, 5.25, 37.69], [0.82, 4.87, 37.34], [-0.18, 1.44, 36.13], [1.36, 6.53, 35.79], [-1.44, 4.4, 34.84], [-0.38, 0.89, 33.89], [1.17, 5.97, 33.54], [0.17, 2.54, 32.33], [-2.15, 2.17, 31.99], [-1.1, 5.48, 31.01], [-0.0, 1.92, 30.11], [1.59, 6.96, 29.84], [0.55, 3.58, 28.65], [-1.76, 3.18, 28.41], [-0.61, 6.02, 26.51], [0.15, 3.08, 26.54], [-2.0, 2.48, 26.22], [-8.85, 14.71, 47.25], [-7.37, 13.04, 46.99], [-10.23, 10.73, 46.39], [-9.17, 14.04, 45.21], [-7.59, 12.28, 45.0], [3.05, 4.76, 43.66], [-7.06, 13.93, 43.37], [-9.86, 11.76, 42.44], [2.79, 4.15, 41.49], [-7.25, 13.33, 41.14], [-8.25, 9.9, 39.93], [-6.71, 14.99, 39.59], [-9.52, 12.86, 38.64], [-8.46, 9.35, 37.69], [-6.9, 14.43, 37.34], [-7.91, 11.0, 36.13], [-10.23, 10.63, 35.79], [-9.17, 13.96, 34.84], [-8.11, 10.45, 33.89], [-10.42, 10.07, 33.54], [-7.56, 12.1, 32.33], [-9.88, 11.73, 31.99], [2.78, 4.13, 31.06], [-7.76, 11.51, 30.12], [-10.03, 11.07, 29.75], [-7.13, 12.85, 27.77], [-9.52, 12.76, 28.05], [3.32, 5.06, 27.24], [-7.67, 12.09, 25.72], [-10.09, 12.45, 25.95], [-4.99, 13.35, 47.25], [-3.5, 11.67, 46.99], [-6.37, 9.36, 46.39], [-5.3, 12.68, 45.21], [-3.72, 10.92, 45.0], [-8.54, 8.85, 43.66], [-7.06, 7.1, 43.37], [-6.0, 10.39, 42.44], [-4.94, 13.71, 41.49], [-3.39, 11.97, 41.14], [-4.39, 8.54, 39.93], [-6.71, 8.16, 39.59], [-5.65, 11.49, 38.64], [-4.59, 7.99, 37.69], [-6.9, 7.61, 37.34], [-4.04, 9.64, 36.13], [-6.36, 9.26, 35.79], [-5.31, 12.59, 34.84], [-4.25, 9.09, 33.89], [-6.56, 8.7, 33.54], [-3.7, 10.73, 32.33], [-6.02, 10.36, 31.99], [-5.01, 13.63, 31.0], [-3.92, 10.13, 30.11], [-6.41, 9.78, 29.86], [-3.5, 11.66, 28.31], [-5.65, 11.22, 28.17], [-8.43, 9.12, 27.31], [-3.81, 10.97, 26.03], [-5.6, 9.39, 26.38], [-4.99, 6.52, 47.25], [-3.5, 4.85, 46.99], [-2.5, 8.0, 46.39], [-5.3, 5.85, 45.21], [-3.72, 4.09, 45.0], [-4.68, 7.49, 43.66], [-3.19, 5.73, 43.37], [-2.14, 9.03, 42.44], [-4.94, 6.89, 41.49], [-3.39, 5.14, 41.14], [-0.53, 7.17, 39.93], [-2.84, 6.8, 39.59], [-1.79, 10.13, 38.64], [-0.73, 6.62, 37.69], [-3.04, 6.24, 37.34], [-0.18, 8.27, 36.13], [-2.5, 7.9, 35.79], [-5.31, 5.76, 34.84], [-0.38, 7.72, 33.89], [-2.69, 7.34, 33.54], [-3.7, 3.91, 32.33], [-2.15, 9.0, 31.99], [-5.0, 6.84, 30.99], [-0.08, 8.72, 30.12], [-2.44, 8.45, 29.89], [-3.43, 4.83, 28.62], [-1.83, 10.02, 28.41], [-4.49, 6.71, 26.07], [-3.67, 3.83, 26.7], [-1.92, 8.65, 26.34]], "relaxed_positions_A": [[-5.8, 13.25, 7.11], [-7.73, 12.15, 6.51], [-7.73, 10.93, 8.53], [-9.66, 9.56, 8.62], [-5.79, 13.64, 10.56], [-7.73, 12.27, 10.52], [-7.73, 10.93, 12.47], [-9.66, 9.56, 12.47], [-5.8, 13.66, 14.4], [-7.73, 12.29, 14.4], [-7.73, 10.93, 16.33], [-9.66, 9.56, 16.33], [-5.8, 13.66, 18.26], [-7.73, 12.29, 18.26], [-7.71, 10.98, 20.24], [-9.62, 9.58, 20.19], [-5.73, 13.79, 22.21], [-7.69, 12.42, 22.14], [-7.71, 11.2, 24.18], [-9.54, 9.6, 24.18], [-1.94, 7.79, 7.11], [-3.87, 6.69, 6.51], [-3.86, 5.47, 8.53], [-1.93, 9.56, 8.62], [-1.93, 8.18, 10.56], [-3.86, 6.81, 10.52], [-3.86, 5.46, 12.47], [-1.93, 9.56, 12.47], [-1.93, 8.2, 14.4], [-3.86, 6.83, 14.4], [-3.86, 5.46, 16.33], [-1.93, 9.56, 16.33], [-1.93, 8.2, 18.26], [-3.86, 6.83, 18.26], [-3.88, 5.45, 20.17], [-1.95, 9.56, 20.18], [-1.92, 8.09, 22.02], [-3.9, 6.85, 22.07], [-3.87, 5.4, 23.9], [-1.92, 9.54, 23.83], [-5.8, 7.79, 7.11], [-3.87, 12.15, 6.51], [-3.86, 10.93, 8.53], [-5.8, 9.56, 8.62], [-5.79, 8.18, 10.56], [-3.86, 12.27, 10.52], [-3.86, 10.93, 12.47], [-5.8, 9.56, 12.47], [-5.8, 8.2, 14.4], [-3.86, 12.29, 14.4], [-3.86, 10.93, 16.33], [-5.8, 9.56, 16.33], [-5.8, 8.2, 18.26], [-3.86, 12.29, 18.26], [-3.86, 10.98, 20.27], [-5.79, 9.6, 20.19], [-5.82, 8.23, 22.11], [-3.84, 12.34, 22.28], [-3.77, 10.94, 24.26], [-5.83, 9.83, 23.86], [-9.66, 13.25, 7.11], [-0.0, 1.22, 6.51], [-0.0, 0.0, 8.53], [1.93, 4.1, 8.62], [-9.66, 13.64, 10.56], [0.0, 1.34, 10.52], [0.0, 0.0, 12.47], [1.93, 4.1, 12.47], [-9.66, 13.66, 14.4], [0.0, 1.37, 14.4], [0.0, 0.0, 16.33], [1.93, 4.1, 16.33], [-9.66, 13.66, 18.26], [0.0, 1.37, 18.26], [-7.72, 16.36, 20.17], [1.92, 4.09, 20.17], [1.9, 2.71, 22.09], [-0.04, 1.31, 22.14], [-7.72, 15.89, 23.65], [1.9, 3.87, 24.12], [-1.94, 2.33, 7.11], [-0.0, 6.69, 6.51], [-0.0, 5.47, 8.53], [-1.93, 4.1, 8.62], [-1.93, 2.72, 10.56], [0.0, 6.81, 10.52], [0.0, 5.46, 12.47], [-1.93, 4.1, 12.47], [-1.93, 2.73, 14.4], [0.0, 6.83, 14.4], [0.0, 5.46, 16.33], [-1.93, 4.1, 16.33], [-1.93, 2.73, 18.26], [0.0, 6.83, 18.26], [-0.01, 5.43, 20.18], [-1.95, 4.08, 20.18], [-1.99, 2.64, 22.05], [-0.02, 6.72, 22.17], [-0.02, 5.2, 24.01], [-2.0, 4.0, 23.92], [-1.13, 5.15, 47.31], [0.36, 3.48, 47.05], [1.36, 6.63, 46.45], [-1.44, 4.48, 45.28], [0.14, 2.72, 45.06], [-0.82, 6.12, 43.72], [0.67, 4.37, 43.43], [-2.14, 2.2, 42.5], [-1.08, 5.52, 41.55], [0.47, 3.78, 41.2], [3.33, 5.8, 39.99], [1.02, 5.43, 39.65], [-1.79, 3.3, 38.7], [3.13, 5.25, 37.75], [0.82, 4.87, 37.4], [-0.18, 1.44, 36.19], [1.36, 6.53, 35.85], [-1.45, 4.4, 34.9], [-0.39, 0.89, 33.95], [1.17, 5.97, 33.6], [0.16, 2.54, 32.39], [-2.16, 2.17, 32.05], [-1.11, 5.5, 31.11], [-0.02, 1.93, 30.17], [1.61, 6.97, 29.9], [0.55, 3.57, 28.67], [-1.77, 3.2, 28.46], [-0.65, 6.03, 26.53], [0.14, 3.02, 26.59], [-2.03, 2.48, 26.26], [-8.85, 14.71, 47.31], [-7.37, 13.04, 47.05], [-10.23, 10.73, 46.45], [-9.17, 14.04, 45.28], [-7.59, 12.29, 45.06], [3.05, 4.76, 43.72], [-7.06, 13.93, 43.43], [-9.87, 11.76, 42.5], [2.78, 4.16, 41.55], [-7.25, 13.34, 41.2], [-8.26, 9.9, 39.99], [-6.71, 15.0, 39.65], [-9.52, 12.86, 38.7], [-8.46, 9.35, 37.75], [-6.91, 14.44, 37.4], [-7.91, 11.0, 36.19], [-10.23, 10.63, 35.85], [-9.17, 13.96, 34.9], [-8.11, 10.45, 33.95], [-10.42, 10.07, 33.6], [-7.56, 12.1, 32.39], [-9.88, 11.73, 32.05], [2.78, 4.14, 31.12], [-7.77, 11.5, 30.2], [-10.02, 11.08, 29.8], [-7.07, 12.87, 27.73], [-9.55, 12.76, 28.15], [3.25, 5.06, 27.32], [-7.6, 12.09, 25.73], [-10.09, 12.37, 26.05], [-4.99, 13.35, 47.31], [-3.51, 11.68, 47.05], [-6.37, 9.37, 46.45], [-5.31, 12.68, 45.28], [-3.73, 10.92, 45.06], [-8.54, 8.86, 43.72], [-7.06, 7.1, 43.43], [-6.0, 10.4, 42.5], [-4.94, 13.72, 41.55], [-3.39, 11.97, 41.2], [-4.39, 8.54, 39.99], [-6.71, 8.17, 39.65], [-5.66, 11.5, 38.7], [-4.6, 7.99, 37.75], [-6.91, 7.61, 37.4], [-4.05, 9.64, 36.19], [-6.37, 9.27, 35.85], [-5.31, 12.59, 34.9], [-4.25, 9.09, 33.95], [-6.56, 8.71, 33.6], [-3.7, 10.74, 32.39], [-6.02, 10.37, 32.05], [-4.96, 13.61, 31.09], [-3.9, 10.14, 30.15], [-6.42, 9.79, 29.9], [-3.45, 11.65, 28.47], [-5.62, 11.25, 28.23], [-8.48, 9.23, 27.38], [-3.84, 10.93, 26.04], [-5.59, 9.43, 26.41], [-4.99, 6.52, 47.31], [-3.51, 4.85, 47.05], [-2.51, 8.0, 46.45], [-5.31, 5.85, 45.28], [-3.73, 4.09, 45.06], [-4.68, 7.49, 43.72], [-3.2, 5.73, 43.43], [-2.14, 9.03, 42.5], [-4.94, 6.89, 41.55], [-3.39, 5.14, 41.2], [-0.53, 7.17, 39.99], [-2.85, 6.8, 39.65], [-1.79, 10.13, 38.7], [-0.73, 6.62, 37.75], [-3.04, 6.24, 37.4], [-0.18, 8.27, 36.19], [-2.5, 7.9, 35.85], [-5.31, 5.77, 34.9], [-0.39, 7.72, 33.95], [-2.7, 7.34, 33.6], [-3.7, 3.91, 32.39], [-2.16, 9.0, 32.05], [-5.01, 6.86, 31.03], [-0.09, 8.73, 30.16], [-2.41, 8.43, 29.94], [-3.42, 4.85, 28.65], [-1.83, 10.03, 28.46], [-4.47, 6.74, 26.11], [-3.68, 3.84, 26.74], [-1.92, 8.69, 26.34]], "largest_force_eV_per_A": 0.032}, "notes_on_the_results": {"warnings": ["Spin–orbit coupling may close or invert Bi₂O₂Te's gap, so its edges may be out by a few tenths of an eV.", "The joined cell has rearranged, moving an atom of Te in Bi₂O₂Te by 1.7 Å, and another search could end elsewhere.", "The comparison with measurements had no search of the whole zone, and took every spin–orbit shift from r²SCAN, so it doesn't test how the edges of Bi₂O₂Te are found here."]}, "run_times": ["structure search with the learned potential PET-MAD and D3 (220 atoms): 502 s on 16 vCPUs (AMD EPYC).", "r²SCAN+rVV10 potentials and edges of a bulk crystal in our DFT code, 2 runs (2 to 5 atoms): 5 to 12 s each on 16 vCPUs (AMD EPYC, Intel Xeon).", "HSE06 band edges of a bulk crystal in our DFT code, 2 runs (2 to 5 atoms): 4 to 6 s each on 16 vCPUs (AMD EPYC).", "r²SCAN+rVV10 relaxation of a slab in our DFT code, 3 runs (100 to 220 atoms): 68 to 1,549 s each on 16 vCPUs (Intel Xeon).", "r²SCAN+rVV10 single point of a slab in our DFT code, 3 runs (100 to 220 atoms): 37 to 479 s each on 16 vCPUs (Intel Xeon).", "HSE06 band edges of AlP, at listed points and over the zone, in our DFT code (2 atoms): 7 s on 16 vCPUs (Intel Xeon).", "HSE06 band edges of Bi₂O₂Te, at listed points and over the zone, in our DFT code (5 atoms): 12 s on 16 vCPUs (AMD EPYC).", "HSE06 band edges of Bi₂O₂Te over the zone, without and with spin–orbit coupling, each started from r²SCAN, in our DFT code (5 atoms): 234 s on 16 vCPUs (Intel Xeon)."]}